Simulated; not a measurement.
{"material": "P6₃/mmc Zn(0001) on F-43m NdPdBi(110)", "family": "metals on semiconductors and insulators", "design": {"substrate": "NdPdBi", "film": "Zn", "fit": 1}, "method": "One abrupt interface between two stoichiometric slabs in vacuum, at 0 K, with the film strained to the substrate. Indices are on the axes of each space group's standard setting. Each crystal was relaxed beforehand in r²SCAN+rVV10 in VASP. The learned potential PET-MAD ranked its faces and endings, and with D3 chose the arrangement, and but for magnetic metals and some other magnets set the film's thinning and inner displacements and each slab's far face, which DFT holds as they are. r²SCAN+rVV10 in our DFT code (PAW, 480 eV, dipole correction) relaxed up to 6 Å on each side of the interface, and the same atoms of each slab alone, for up to three pairs of endings. The values are those of the pair with the highest work of separation less the cost of its two cuts, which is the potential's less what the bare slabs gain in DFT. Band edges are those of the unstrained bulk crystals in HSE06, plus any spin–orbit shift from r²SCAN in VASP, lined up by the atoms' potentials in each slab's middle, and followed to the interface along any field there.", "check_against_measurements": {"summary": "The barriers were compared with published measurements on 249 pairs, whatever face was measured and with a pair's two barriers related by its measured gap, and were 0.45 eV off for electrons and 0.53 for holes (root mean square), with the largest misses on wide gaps. Their differences between two substrates under one metal beat predicting none, though for electrons only narrowly without the gaps of over 5 eV, but those between two metals on one substrate didn't: they were 0.44 eV off against 0.38, though 70% of those measured at 0.2 eV or more had the right sign. The works were compared with those of 62 pairs, mostly from liquid drops on ceramics or glass and then raised by 28% (the median by which the solid metals' calculated surface energies exceed their liquids' measured surface tensions), and were 0.76 J/m² too high on average, most of all on nitrides, SiC and diamond, and their differences were worse than predicting none (1.04 against 0.54 J/m²). The dipole is unchecked. Where two metals' barriers were calculated to differ by 0.65 eV or more, the measured difference was typically a third of that, so a ranking of metals is the calculation's, and may not hold in real contacts. The 25 electron barriers that were calculated at 0.6 eV or less, with 1.5 eV or more for holes, were 0.5 eV too low on average. About a fifth of the library was added after this comparison: most of its magnets, ordered alloys and semimetals, every crystal of over 24 atoms, and those with Pr, Nd or a noble gas. Eleven electron barriers with those metals, seven of them Cr's, were then 0.77 eV off, or 0.43 without Cr on BN, which was 2.2 eV too low. Three more were stopped unfinished.", "properties": {"electron barrier": {"bar": "missed, with an error in a change of substrate of 0.63 eV, against a bar of 0.40 and 1.31 for predicting no change", "least_change_taken_as_resolved": "0.65 eV"}, "hole barrier": {"bar": "missed, with an error in a change of substrate of 0.80 eV, against a bar of 0.40 and 1.71 for predicting no change", "least_change_taken_as_resolved": "0.8 eV"}}, "failed": {"a barrier's change between two metals on one substrate": "an error of 0.44 eV, against a bar of 0.40 and 0.38 for predicting no change", "work of separation": "an error in a change of 1.04 J/m², against a bar of 0.45 and 0.54 for predicting no change"}}, "warnings": ["Spin–orbit coupling may close or invert NdPdBi's gap, which these edges don't allow for, so they may be out by a few tenths of an eV.", "The 4f electrons of Nd are held in the core, as for a trivalent atom, by pslibrary's PAW files with an added f projector that was set by agreement with VASP.", "In real NdPdBi, 4f levels can lie inside this gap, which may then be narrower, and neither code has them.", "Nothing tests how far the two crystals would react in time, or whether this interface could be grown. Other faces, endings or oxygen contents can give very different values."], "caution": "Some of these results are doubtful; see the notes after them.", "substrate": {"formula": "NdPdBi", "space_group": "F-43m", "lattice_lengths_A": [6.797, 6.797, 6.797], "face": "(110)", "cells_in_the_ending": 1, "outer_planes_before_relaxing": "NdPdBi, NdPdBi at 2.4 Å", "on_the_relaxed_bare_face": "each element's outermost atom lies at a depth of 0.0 Å for Bi, 0.2 Å for Nd and 0.3 Å for Pd", "hse06_gap_eV": 0.21, "r2scan_rvv10_gap_without_spin_orbit_coupling_eV": 0.22, "spin_orbit_coupling_included": true, "bare_ionisation_energy_eV": 3.49, "bare_electron_affinity_eV": 3.27}, "film": {"formula": "Zn", "space_group": "P6_3/mmc", "lattice_lengths_A": [2.628, 2.628, 4.727], "face": "(0001)", "cells_in_the_ending": 1, "outer_planes_before_relaxing": "Zn, Zn at 2.4 Å", "note": "The lattice lengths are the unstrained crystal's, and the bare levels the strained film's.", "bare_work_function_eV": 4.28}, "fit": "11 cells of Zn(0001) on 2 of NdPdBi(110), with [5-4-10] along [001], in 65.3 Å² and 115 atoms; the film is strained by +2.9% and −3.5% in the plane and +1.1% along its normal", "values": {"electron_barrier_eV": 0.25, "hole_barrier_eV": -0.03, "work_of_separation_J_per_m2": 1.41, "shortest_distance_across_A": 2.61, "interface_dipole_eV": 0.76}, "standard_errors": {"electron_barrier_eV": 0.2, "hole_barrier_eV": 0.2, "interface_dipole_eV": 0.2}, "definitions": {"electron_barrier_eV": "The substrate's conduction edge less the Fermi level.", "hole_barrier_eV": "The Fermi level less the substrate's valence edge.", "work_of_separation_J_per_m2": "The energy to part the interface into two relaxed slabs, with the film still strained.", "shortest_distance_across_A": "The shortest distance between an atom of the substrate and one of the film.", "interface_dipole_eV": "How far joining raises the film's levels against the substrate's, from where a common vacuum level puts them.", "standard_errors": "Rough allowances for tied endings, a field in a slab, charge in r²SCAN's bands or a semimetal's gap on the k-mesh. They aren't statistical, and leave out the method's own error."}, "search": ["the learned potential PET-MAD, with D3's dispersion, relaxed 32 placings, and has a work of separation of 1.57 J/m² for this one", "NdPdBi ends, before relaxing and in one cell of its face, in NdPdBi, NdPdBi at 2.4 Å", "Zn ends, before relaxing and in one cell of its face, in Zn, Zn at 2.4 Å", "the potential has no spin, and was given La in place of Nd"], "other_endings": [], "bonding": "shortest distance across 2.61 Å (Zn–Pd, the film's atom first); contacts within 1.17 times their covalent radii and 0.7 Å of both atoms' shortest: Zn–Pd 10.7 per nm² at 2.61–3.05 Å, Zn–Bi 6.1 per nm² at 2.84–2.98 Å, Zn–Nd 10.7 per nm² at 2.95–3.31 Å", "structure": {"cell_A": [[0.0, 6.797, 0.0], [-9.612, 0.0, 0.0], [0.0, 0.0, 48.0]], "symbols": "Nd Pd Bi Nd Pd Bi Nd Pd Bi Nd Pd Bi Nd Pd Bi Nd Pd Bi Nd Pd Bi Nd Pd Bi Nd Pd Bi Nd Pd Bi Nd Pd Bi Nd Pd Bi Nd Pd Bi Nd Pd Bi Nd Pd Bi Nd Pd Bi Nd Pd Bi Nd Pd Bi Nd Pd Bi Nd Pd Bi Zn Zn Zn Zn Zn Zn Zn Zn Zn Zn Zn Zn Zn Zn Zn Zn Zn Zn Zn Zn Zn Zn Zn Zn Zn Zn Zn Zn Zn Zn Zn Zn Zn Zn Zn Zn Zn Zn Zn Zn Zn Zn Zn Zn Zn Zn Zn Zn Zn Zn Zn Zn Zn Zn Zn", "substrate_atoms": 60, "positions_from_the_learned_potential_A": [[-2.4, 3.41, 7.12], [-9.61, 5.11, 7.32], [-2.4, 0.02, 7.04], [-4.81, 6.79, 9.5], [-2.4, 1.71, 9.53], [-0.0, 3.36, 9.56], [-2.4, 3.4, 11.98], [-4.81, 5.1, 11.98], [-2.4, 0.0, 11.98], [-4.81, 0.0, 14.39], [-2.4, 1.7, 14.39], [-4.81, 3.4, 14.39], [-2.4, 3.4, 16.79], [-4.81, 5.1, 16.79], [-2.4, 0.0, 16.79], [-4.81, 0.0, 19.19], [-2.4, 1.7, 19.19], [-4.81, 3.4, 19.19], [-2.4, 3.4, 21.59], [-4.81, 5.1, 21.59], [-2.4, 0.0, 21.59], [-4.81, 0.0, 24.0], [-2.4, 1.7, 24.0], [-4.81, 3.4, 24.0], [-2.37, 3.36, 26.44], [-4.8, 5.13, 26.35], [-2.4, 6.79, 26.48], [-4.69, 6.5, 28.99], [-2.4, 1.79, 29.14], [-4.84, 3.19, 28.54], [-7.21, 3.41, 7.12], [-4.8, 5.11, 7.32], [-7.21, 0.02, 7.04], [-0.0, 6.79, 9.5], [-7.21, 1.71, 9.53], [-4.81, 3.36, 9.56], [-7.21, 3.4, 11.98], [0.0, 5.1, 11.98], [-7.21, 0.0, 11.98], [0.0, 0.0, 14.39], [-7.21, 1.7, 14.39], [0.0, 3.4, 14.39], [-7.21, 3.4, 16.79], [0.0, 5.1, 16.79], [-7.21, 0.0, 16.79], [0.0, 0.0, 19.19], [-7.21, 1.7, 19.19], [0.0, 3.4, 19.19], [-7.21, 3.4, 21.59], [0.0, 5.1, 21.59], [-7.21, 0.0, 21.59], [0.0, 0.0, 24.0], [-7.21, 1.7, 24.0], [0.0, 3.4, 24.0], [-7.24, 3.33, 26.44], [-0.0, 5.16, 26.41], [-7.2, 6.77, 26.54], [-0.08, 6.74, 29.01], [-7.06, 1.5, 29.26], [-9.56, 3.34, 28.76], [-3.72, 3.27, 40.96], [-2.54, 2.25, 38.57], [-3.72, 3.29, 36.26], [-2.54, 2.29, 33.79], [-3.68, 3.19, 31.11], [-5.47, 1.41, 40.96], [-4.28, 0.4, 38.57], [-5.47, 1.44, 36.26], [-4.32, 0.5, 33.98], [-5.55, 1.35, 31.56], [-4.6, 5.74, 40.96], [-3.41, 4.73, 38.57], [-4.6, 5.76, 36.26], [-3.41, 4.71, 34.08], [-4.67, 5.56, 31.93], [-8.09, 2.03, 40.96], [-6.9, 1.02, 38.57], [-8.09, 2.05, 36.26], [-6.9, 1.09, 33.91], [-8.23, 1.96, 31.5], [-7.22, 6.36, 40.96], [-6.03, 5.34, 38.57], [-7.22, 6.38, 36.26], [-6.07, 5.37, 34.08], [-7.24, 6.3, 31.1], [-6.34, 3.89, 40.96], [-5.16, 2.87, 38.57], [-6.34, 3.91, 36.26], [-5.16, 3.02, 33.39], [-6.44, 3.87, 30.86], [-1.1, 2.65, 40.96], [-9.53, 1.64, 38.57], [-1.1, 2.67, 36.26], [-9.5, 1.67, 34.03], [-1.15, 2.53, 31.38], [-0.23, 0.18, 40.96], [-8.65, 5.96, 38.57], [-0.23, 0.2, 36.26], [-8.58, 5.93, 34.04], [-0.24, 0.07, 32.02], [-8.96, 4.5, 40.96], [-7.78, 3.49, 38.57], [-8.96, 4.53, 36.26], [-7.74, 3.53, 33.54], [-9.01, 4.51, 31.36], [-2.85, 0.8, 40.96], [-1.66, 6.58, 38.57], [-2.85, 0.82, 36.26], [-1.73, 6.6, 34.03], [-2.9, 0.65, 31.49], [-1.97, 5.12, 40.96], [-0.79, 4.11, 38.57], [-1.97, 5.14, 36.26], [-0.75, 4.11, 33.78], [-2.03, 5.06, 31.58]], "relaxed_positions_A": [[-2.4, 3.41, 7.12], [-9.61, 5.11, 7.32], [-2.4, 0.02, 7.04], [-4.81, 6.79, 9.5], [-2.4, 1.71, 9.53], [-0.0, 3.36, 9.56], [-2.4, 3.4, 11.98], [-4.81, 5.1, 11.98], [-2.4, 0.0, 11.98], [-4.81, 0.0, 14.39], [-2.4, 1.7, 14.39], [-4.81, 3.4, 14.39], [-2.4, 3.4, 16.79], [-4.81, 5.1, 16.79], [-2.4, 0.0, 16.79], [-4.81, 0.0, 19.19], [-2.4, 1.7, 19.19], [-4.81, 3.4, 19.19], [-2.4, 3.4, 21.59], [-4.81, 5.1, 21.59], [-2.4, 0.0, 21.59], [-4.81, 0.0, 24.0], [-2.4, 1.7, 24.0], [-4.81, 3.4, 24.0], [-2.38, 3.38, 26.4], [-4.8, 5.12, 26.32], [-2.4, 6.8, 26.46], [-4.72, 6.55, 28.92], [-2.4, 1.78, 29.0], [-4.85, 3.21, 28.53], [-7.21, 3.41, 7.12], [-4.8, 5.11, 7.32], [-7.21, 0.02, 7.04], [-0.0, 6.79, 9.5], [-7.21, 1.71, 9.53], [-4.81, 3.36, 9.56], [-7.21, 3.4, 11.98], [0.0, 5.1, 11.98], [-7.21, 0.0, 11.98], [0.0, 0.0, 14.39], [-7.21, 1.7, 14.39], [0.0, 3.4, 14.39], [-7.21, 3.4, 16.79], [0.0, 5.1, 16.79], [-7.21, 0.0, 16.79], [0.0, 0.0, 19.19], [-7.21, 1.7, 19.19], [0.0, 3.4, 19.19], [-7.21, 3.4, 21.59], [0.0, 5.1, 21.59], [-7.21, 0.0, 21.59], [0.0, 0.0, 24.0], [-7.21, 1.7, 24.0], [0.0, 3.4, 24.0], [-7.23, 3.35, 26.39], [-0.0, 5.14, 26.37], [-7.2, 6.78, 26.5], [-0.05, 6.75, 28.94], [-7.1, 1.53, 29.13], [-9.54, 3.33, 28.68], [-3.74, 3.25, 40.79], [-2.55, 2.24, 38.4], [-3.74, 3.28, 36.09], [-2.56, 2.27, 33.74], [-3.68, 3.19, 31.11], [-5.49, 1.4, 40.79], [-4.3, 0.39, 38.4], [-5.49, 1.42, 36.09], [-4.33, 0.46, 33.85], [-5.55, 1.39, 31.49], [-4.61, 5.72, 40.79], [-3.43, 4.71, 38.4], [-4.61, 5.75, 36.09], [-3.42, 4.69, 33.94], [-4.64, 5.59, 31.82], [-8.11, 2.02, 40.79], [-6.92, 1.0, 38.4], [-8.11, 2.04, 36.09], [-6.92, 1.05, 33.81], [-8.19, 2.01, 31.45], [-7.23, 6.34, 40.79], [-6.05, 5.33, 38.4], [-7.23, 6.36, 36.09], [-6.09, 5.36, 33.9], [-7.23, 6.34, 30.98], [-6.36, 3.87, 40.79], [-5.17, 2.86, 38.4], [-6.36, 3.89, 36.09], [-5.18, 2.97, 33.47], [-6.4, 3.89, 30.93], [-1.12, 2.64, 40.79], [-9.54, 1.62, 38.4], [-1.12, 2.66, 36.09], [-9.55, 1.66, 33.87], [-1.15, 2.59, 31.29], [-0.24, 0.16, 40.79], [-8.67, 5.95, 38.4], [-0.24, 0.19, 36.09], [-8.61, 5.92, 33.89], [-0.24, 0.1, 31.87], [-8.98, 4.49, 40.79], [-7.8, 3.47, 38.4], [-8.98, 4.51, 36.09], [-7.77, 3.5, 33.62], [-8.98, 4.53, 31.29], [-2.87, 0.78, 40.79], [-1.68, 6.56, 38.4], [-2.87, 0.8, 36.09], [-1.75, 6.58, 33.88], [-2.88, 0.67, 31.39], [-1.99, 5.11, 40.79], [-0.8, 4.09, 38.4], [-1.99, 5.13, 36.09], [-0.78, 4.1, 33.73], [-2.03, 5.07, 31.57]], "largest_force_eV_per_A": 0.033}, "notes_on_the_results": {"known_limit": "Against measurements of liquid metals on crystals with a gap, this method's works of separation did worse than predicting no change. They are those of ideal, clean faces, and can be many times the measured ones, above all on diamond, SiC and nitrides. ", "warnings": ["The Fermi level has reached r²SCAN's own valence band, whose carriers hold it back, so the barriers are less sure. The edges are read just behind the relaxed atoms.", "A negative barrier's size isn't reliable, since the edges were corrected after the charge had settled, and the k-mesh misses the band's extremum. It means that there is little or no barrier, and that the other is about the gap."]}, "run_times": ["structure search with the learned potential PET-MAD and D3 (115 atoms): 136 s on 16 vCPUs (AMD EPYC).", "r²SCAN+rVV10 potentials and edges of a bulk crystal in our DFT code (3 atoms): 4 s on 16 vCPUs (AMD EPYC).", "HSE06 band edges of a bulk crystal in our DFT code (3 atoms): 20 s on 16 vCPUs (AMD EPYC).", "r²SCAN+rVV10 relaxation of a slab in our DFT code, 3 runs (55 to 115 atoms): 73 to 484 s each on 16 vCPUs (AMD EPYC).", "r²SCAN+rVV10 single point of a slab in our DFT code (115 atoms): 190 s on 60 vCPUs (AMD EPYC).", "r²SCAN+rVV10 single point of a slab in our DFT code, 2 runs (55 to 60 atoms): 52 to 97 s each on 16 vCPUs (AMD EPYC)."]}